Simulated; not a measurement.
{"material": "F-43m CdTe(100) on I4/mmm Rb₂HgO₂(001)", "family": "junctions of semiconductors and insulators", "design": {"substrate": "Rb2HgO2", "film": "CdTe", "fit": 1}, "method": "One abrupt interface between two stoichiometric slabs in vacuum, at 0 K, with the film strained to the substrate. Each crystal was relaxed beforehand in r²SCAN+rVV10 in VASP. The learned potential PET-MAD ranked its faces and endings, and with D3 chose the arrangement, and but for a ferromagnet set the film's thinning and inner displacements and each slab's far face, which DFT holds as they are. r²SCAN+rVV10 in our DFT code (PAW, 480 eV, dipole correction) relaxed up to 6 Å on each side of the interface, and the same atoms of each slab alone, for up to three pairs of endings. The values are those of the pair with the highest work of separation less what its two cuts cost in the potential. Band edges are those of the unstrained bulk crystals in HSE06, plus any spin–orbit shift from r²SCAN in VASP, lined up by the atoms' potentials in each slab's middle, and followed to the interface along any field there.", "check_against_measurements": {"summary": "The valence offsets were compared with published measurements on 103 pairs, whatever face was measured, and the conduction offsets on 40, many of them derived from measured gaps. They were 0.91 and 0.93 eV off (root mean square). Half of the valence offsets were within 0.38 eV, but 19 missed by over 1 eV, and the worst by 3.9 eV. Sorted afterwards, those with a face that is said to be made neutral by a partly filled plane, or with a warning of a field, did no better than predicting no change, and those with a gap of over 6 eV were about 1.2 eV off. The work and the dipole are unchecked. About a fifth of the library was added after this comparison: most of its magnets, ordered alloys and semimetals, every crystal of over 24 atoms, and those with Pr, Nd or a noble gas.", "properties": {"valence offset": {"bar": "missed, with a mean error in a change of 0.92 eV, against a bar of 0.35 and 1.76 for predicting no change", "least_change_taken_as_resolved": "0.95 eV"}, "conduction offset": {"bar": "missed, with a mean error in a change of 0.70 eV, against a bar of 0.35 and 1.42 for predicting no change", "least_change_taken_as_resolved": "0.95 eV"}}}, "known_limit": "Where a line on other endings gives only their values, their warnings weren't printed. Such an ending may have a field, charge in its bands, next to no gap or rearranged atoms, as about half of those in a test of junctions did. Our DFT code often warns that a k-mesh, which is shifted off Γ, lacks the crystal's symmetry. For 107 bulk crystals with that warning, the HSE06 gaps were within 0.1 eV of VASP's. Its effect on the slabs is untested.", "warnings": ["CdTe's bare levels, and so the dipole, are those of its partly filled plane, and may be far from a real surface's.", "Nothing tests whether the two crystals would react, or whether this interface could be grown. Other faces, endings or oxygen contents can give very different values."], "caution": "Some of these results are doubtful; see the notes after them.", "substrate": {"formula": "Rb2HgO2", "space_group": "I4/mmm", "lattice_lengths_A": [4.087, 4.087, 14.263], "face": "(001)", "cells_in_the_ending": 1, "outer_planes_before_relaxing": "Rb, O at 0.4 Å, Hg at 2.4 Å", "hse06_gap_eV": 3.39, "spin_orbit_coupling_included": true, "bare_ionisation_energy_eV": 3.67, "bare_electron_affinity_eV": 0.28}, "film": {"formula": "CdTe", "space_group": "F-43m", "lattice_lengths_A": [6.527, 6.527, 6.527], "face": "(100)", "cells_in_the_ending": 2, "outer_planes_before_relaxing": "Cd, Te₂ at 1.6 Å", "hse06_gap_eV": 1.29, "spin_orbit_coupling_included": true, "bare_ionisation_energy_eV": 5.26, "bare_electron_affinity_eV": 3.97}, "fit": "4 cells of CdTe(100) on 5 of Rb₂HgO₂(001), with [01-1] along [2-10], in 83.5 Å² and 131 atoms; the film is strained by −1.0% and −1.0% in the plane and +1.6% along its normal", "values": {"valence_offset_eV": 0.34, "conduction_offset_eV": -1.76, "work_of_separation_J_per_m2": 0.36, "shortest_distance_across_A": 2.12, "interface_dipole_eV": 1.93, "alignment": "straddling (type I), with the lower conduction edge in CdTe and the higher valence edge in CdTe"}, "standard_errors": {}, "definitions": {"valence_offset_eV": "The film's valence edge less the substrate's.", "conduction_offset_eV": "The film's conduction edge less the substrate's.", "work_of_separation_J_per_m2": "The energy to part the interface into two relaxed slabs, with the film still strained.", "shortest_distance_across_A": "The shortest distance between an atom of the substrate and one of the film.", "interface_dipole_eV": "How far joining raises the film's levels against the substrate's, from where a common vacuum level puts them."}, "search": ["the learned potential PET-MAD, with D3's dispersion, relaxed 32 placings of 2 pairs of endings, and has a work of separation of 0.27 J/m² for this one", "Rb₂HgO₂ ends, before relaxing and in one cell of its face, in Rb, O at 0.4 Å, Hg at 2.4 Å", "CdTe(100) is made neutral by a partly filled outer plane, and ends, before relaxing and in 2 cells of its face, in Cd, Te₂ at 1.6 Å"], "other_endings": ["in the same DFT with CdTe ending in Te, Cd₂ at 1.6 Å, which ranks 0.48 J/m² behind: valence offset −1.39 eV, conduction offset −3.49 eV, dipole +1.22 eV and work of separation 0.13 J/m²"], "bonding": "shortest distance across 2.12 Å (Cd–O, the film's atom first); contacts within 1.17 times their covalent radii and 0.7 Å of both atoms' shortest: Cd–O 1.2 per nm² at 2.12 Å, Te–Rb 8.4 per nm² at 3.52–4.01 Å, Cd–Rb 1.2 per nm² at 3.90 Å", "structure": {"cell_A": [[4.087, 8.174, 0.0], [-8.174, 4.087, 0.0], [0.0, 0.0, 56.0]], "symbols": "Rb O Hg O Rb Rb O Hg O Rb Rb O Hg O Rb Rb O Hg O Rb Rb O Hg O Rb Rb O Hg O Rb Rb O Hg O Rb Rb O Hg O Rb Rb O Hg O Rb Rb O Hg O Rb Rb O Hg O Rb Rb O Hg O Rb Rb O Hg O Rb Rb O Hg O Rb Rb O Hg O Rb Cd Te Te Cd Cd Te Te Cd Cd Te Te Cd Cd Te Te Cd Cd Te Te Cd Cd Te Te Cd Cd Te Te Cd Cd Te Te Cd Cd Te Te Cd Cd Te Te Cd Cd Te Te Cd Cd Te Te Cd Cd Te Te Cd Cd Te Te Cd", "substrate_atoms": 75, "positions_from_the_learned_potential_A": [[-2.04, 6.14, 6.69], [-4.08, 4.1, 7.19], [-4.08, 4.09, 9.16], [-0.0, 8.17, 11.13], [-2.04, 6.13, 11.53], [-4.09, 4.09, 13.89], [-2.04, 6.13, 14.29], [-2.04, 6.13, 16.28], [-2.04, 6.13, 18.26], [-4.09, 4.09, 18.66], [-2.04, 6.13, 21.02], [-4.08, 4.09, 21.4], [-4.07, 4.1, 23.37], [0.02, 8.14, 25.3], [-2.09, 6.16, 25.84], [-2.04, 10.23, 6.69], [-4.08, 8.19, 7.19], [-4.08, 8.18, 9.16], [-4.09, 4.09, 11.13], [-2.04, 10.22, 11.53], [-4.09, 8.17, 13.89], [-2.04, 10.22, 14.29], [-2.04, 10.22, 16.28], [-2.04, 10.22, 18.26], [-4.09, 8.17, 18.66], [-2.04, 10.22, 21.02], [-4.09, 8.18, 21.4], [-4.12, 8.18, 23.37], [-4.07, 4.09, 25.32], [-1.99, 10.18, 25.69], [-6.12, 6.14, 6.69], [-8.17, 4.1, 7.19], [-8.17, 4.09, 9.16], [-4.09, 8.17, 11.13], [-6.13, 6.13, 11.53], [0.0, 0.0, 13.89], [-6.13, 6.13, 14.29], [-6.13, 6.13, 16.28], [-6.13, 6.13, 18.26], [0.0, 0.0, 18.66], [-6.13, 6.13, 21.02], [0.0, 0.0, 21.48], [-4.09, 12.25, 23.45], [-4.13, 8.17, 25.32], [-6.11, 6.14, 25.96], [2.05, 6.14, 6.69], [0.01, 4.1, 7.19], [0.0, 4.09, 9.16], [4.09, 8.17, 11.13], [2.04, 6.13, 11.53], [0.0, 4.09, 13.89], [2.04, 6.13, 14.29], [2.04, 6.13, 16.28], [2.04, 6.13, 18.26], [0.0, 4.09, 18.66], [2.04, 6.13, 21.02], [0.0, 4.09, 21.41], [-0.03, 4.07, 23.39], [-4.08, 12.23, 25.42], [1.98, 6.08, 25.95], [-2.04, 2.05, 6.69], [0.01, 8.19, 7.19], [0.0, 8.18, 9.16], [-0.0, 4.09, 11.13], [-2.04, 2.04, 11.53], [0.0, 8.17, 13.89], [-2.04, 2.04, 14.29], [-2.04, 2.04, 16.28], [-2.04, 2.04, 18.26], [0.0, 8.17, 18.66], [-2.04, 2.04, 21.02], [0.01, 8.18, 21.38], [0.03, 8.15, 23.35], [-0.05, 4.06, 25.34], [-2.06, 2.0, 25.99], [1.46, 5.93, 49.31], [2.64, 8.28, 49.27], [-1.75, 9.71, 49.27], [-5.69, 6.94, 47.57], [-3.65, 11.03, 47.57], [-4.68, 8.99, 45.9], [-6.7, 4.89, 45.9], [-4.67, 3.88, 44.25], [-0.58, 1.83, 44.25], [2.49, 7.97, 42.6], [-1.6, 10.01, 42.6], [0.44, 8.99, 40.94], [-3.65, 11.03, 40.94], [-4.67, 8.99, 39.28], [-6.71, 4.9, 39.28], [-4.67, 3.88, 37.63], [-0.58, 1.83, 37.63], [2.49, 7.97, 35.97], [-1.6, 10.01, 35.97], [0.44, 8.99, 34.31], [-3.65, 11.03, 34.31], [-4.66, 9.0, 32.65], [-6.72, 4.88, 32.66], [1.47, 5.91, 31.01], [-2.63, 7.99, 30.99], [2.15, 8.12, 29.29], [-1.32, 9.89, 29.27], [-3.67, 11.07, 29.16], [-4.67, 3.89, 49.31], [-3.49, 6.23, 49.27], [0.29, 3.58, 49.27], [0.44, 8.99, 47.57], [-1.6, 4.9, 47.57], [-2.64, 2.86, 45.9], [-0.57, 6.93, 45.9], [1.46, 5.92, 44.25], [-2.62, 7.97, 44.25], [-3.65, 5.92, 42.6], [0.44, 3.88, 42.6], [-5.69, 6.94, 40.94], [-1.6, 4.9, 40.94], [-2.62, 2.86, 39.28], [-0.58, 6.94, 39.28], [1.46, 5.92, 37.63], [-2.62, 7.97, 37.63], [-3.65, 5.92, 35.97], [0.44, 3.88, 35.97], [-5.69, 6.94, 34.31], [-1.6, 4.9, 34.31], [-2.62, 2.88, 32.63], [-0.6, 6.93, 32.63], [-4.69, 3.89, 31.0], [-0.57, 1.81, 31.01], [-3.93, 6.08, 29.28], [0.73, 3.72, 29.27], [-1.62, 4.84, 29.43]], "relaxed_positions_A": [[-2.04, 6.14, 6.69], [-4.08, 4.1, 7.19], [-4.08, 4.09, 9.16], [0.0, 8.17, 11.13], [-2.04, 6.13, 11.53], [-4.09, 4.09, 13.89], [-2.04, 6.13, 14.29], [-2.04, 6.13, 16.28], [-2.04, 6.13, 18.26], [-4.09, 4.09, 18.66], [-2.04, 6.13, 21.02], [-4.08, 4.08, 21.36], [-4.07, 4.09, 23.33], [0.2, 7.99, 25.24], [-2.05, 6.1, 25.8], [-2.04, 10.23, 6.69], [-4.08, 8.19, 7.19], [-4.08, 8.18, 9.16], [-4.09, 4.09, 11.13], [-2.04, 10.22, 11.53], [-4.09, 8.17, 13.89], [-2.04, 10.22, 14.29], [-2.04, 10.22, 16.28], [-2.04, 10.22, 18.26], [-4.09, 8.17, 18.66], [-2.04, 10.22, 21.02], [-4.11, 8.17, 21.37], [-4.1, 8.19, 23.34], [-4.08, 4.08, 25.29], [-1.77, 9.97, 25.53], [-6.12, 6.14, 6.69], [-8.17, 4.1, 7.19], [-8.17, 4.09, 9.16], [-4.09, 8.17, 11.13], [-6.13, 6.13, 11.53], [0.0, 0.0, 13.89], [-6.13, 6.13, 14.29], [-6.13, 6.13, 16.28], [-6.13, 6.13, 18.26], [0.0, 0.0, 18.66], [-6.13, 6.13, 21.02], [-0.0, -0.04, 21.93], [-4.02, 12.15, 23.88], [-4.06, 8.21, 25.29], [-5.98, 6.17, 25.95], [2.05, 6.14, 6.69], [0.01, 4.1, 7.19], [0.0, 4.09, 9.16], [4.09, 8.17, 11.13], [2.04, 6.13, 11.53], [0.0, 4.09, 13.89], [2.04, 6.13, 14.29], [2.04, 6.13, 16.28], [2.04, 6.13, 18.26], [0.0, 4.09, 18.66], [2.04, 6.13, 21.02], [0.01, 4.09, 21.38], [-0.02, 4.0, 23.34], [-3.97, 12.15, 25.89], [1.86, 5.87, 25.99], [-2.04, 2.05, 6.69], [0.01, 8.19, 7.19], [0.0, 8.18, 9.16], [0.0, 4.09, 11.13], [-2.04, 2.04, 11.53], [0.0, 8.17, 13.89], [-2.04, 2.04, 14.29], [-2.04, 2.04, 16.28], [-2.04, 2.04, 18.26], [0.0, 8.17, 18.66], [-2.04, 2.04, 21.02], [0.01, 8.19, 21.33], [0.12, 8.08, 23.29], [-0.05, 3.91, 25.3], [-2.1, 2.06, 26.04], [1.38, 6.05, 49.15], [2.55, 8.4, 49.1], [-1.84, 9.83, 49.11], [-5.78, 7.06, 47.41], [-3.73, 11.15, 47.41], [-4.77, 9.11, 45.74], [-6.78, 5.01, 45.74], [-4.75, 4.0, 44.09], [-0.67, 1.96, 44.09], [2.4, 8.09, 42.43], [-1.69, 10.13, 42.43], [0.36, 9.11, 40.78], [-3.73, 11.15, 40.78], [-4.75, 9.11, 39.12], [-6.8, 5.02, 39.12], [-4.75, 4.0, 37.46], [-0.67, 1.96, 37.46], [2.4, 8.09, 35.81], [-1.69, 10.13, 35.81], [0.36, 9.11, 34.15], [-3.73, 11.15, 34.15], [-4.71, 9.1, 32.55], [-6.79, 5.0, 32.55], [1.49, 6.03, 30.85], [-2.7, 8.25, 30.77], [2.06, 8.2, 29.16], [-1.61, 10.18, 29.04], [-3.76, 11.53, 27.91], [-4.75, 4.01, 49.15], [-3.58, 6.35, 49.1], [0.21, 3.7, 49.11], [0.35, 9.11, 47.41], [-1.69, 5.02, 47.41], [-2.72, 2.98, 45.74], [-0.65, 7.06, 45.74], [1.38, 6.04, 44.09], [-2.71, 8.09, 44.09], [-3.73, 6.04, 42.43], [0.36, 4.0, 42.43], [-5.77, 7.06, 40.78], [-1.69, 5.02, 40.78], [-2.71, 2.98, 39.12], [-0.67, 7.06, 39.12], [1.38, 6.04, 37.46], [-2.71, 8.09, 37.46], [-3.73, 6.04, 35.81], [0.36, 4.0, 35.81], [-5.77, 7.06, 34.15], [-1.69, 5.02, 34.15], [-2.7, 2.99, 32.46], [-0.68, 7.06, 32.44], [-4.83, 3.99, 30.82], [-0.65, 1.8, 30.85], [-3.98, 6.21, 29.2], [0.71, 3.77, 29.21], [-1.66, 4.94, 29.5]], "largest_force_eV_per_A": 0.033}, "notes_on_the_results": {"warnings": ["The interface has rearranged, moving an atom of Cd in CdTe by 2.0 Å. The work includes that, and another search could end elsewhere."]}, "run_times": ["structure search with the learned potential PET-MAD and D3 (131 atoms): 193 s on 16 vCPUs (AMD EPYC).", "r²SCAN+rVV10 potentials and edges of a bulk crystal in our DFT code, 2 runs (2 to 5 atoms): 4 to 5 s each on 16 vCPUs (AMD EPYC).", "HSE06 band edges of a bulk crystal in our DFT code, 2 runs (2 to 5 atoms): 8 to 9 s each on 16 vCPUs (AMD EPYC).", "r²SCAN+rVV10 relaxation of a slab in our DFT code, 5 runs (56 to 131 atoms): 46 to 1,082 s each on 16 vCPUs (AMD EPYC, Intel Xeon).", "r²SCAN+rVV10 single point of a slab in our DFT code, 5 runs (56 to 131 atoms): 27 to 413 s each on 16 vCPUs (AMD EPYC)."]}